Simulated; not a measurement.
{"material": "C2/c GdNbO₄(010) on C2/c Ta₂O₅(111)", "family": "junctions of semiconductors and insulators", "design": {"substrate": "Ta2O5", "film": "GdNbO4", "fit": 1}, "method": "One abrupt interface between two stoichiometric slabs in vacuum, at 0 K, with the film strained to the substrate. Indices are on the axes of each space group's standard setting. Each crystal was relaxed beforehand in r²SCAN+rVV10 in VASP. The learned potential PET-MAD ranked its faces and endings, and with D3 chose the arrangement, and but for magnetic metals and some other magnets set the film's thinning and inner displacements and each slab's far face, which DFT holds as they are. r²SCAN+rVV10 in our DFT code (PAW, 480 eV, dipole correction) relaxed up to 6 Å on each side of the interface, and the same atoms of each slab alone, for up to three pairs of endings. The values are those of the pair with the highest work of separation less the cost of its two cuts, which is the potential's less what the bare slabs gain in DFT. Band edges are those of the unstrained bulk crystals in HSE06, plus any spin–orbit shift from r²SCAN in VASP, lined up by the atoms' potentials in each slab's middle, and followed to the interface along any field there.", "check_against_measurements": {"summary": "The valence offsets were compared with published measurements on 103 pairs, whatever face was measured, and the conduction offsets on 40, many of them derived from measured gaps. They were 0.91 and 0.93 eV off (root mean square). Half of the valence offsets were within 0.38 eV, but 19 missed by over 1 eV, and the worst by 3.9 eV. Sorted afterwards, those with a face that is said to be made neutral by a partly filled plane, or with a warning of a field, did no better than predicting no change, and those with a gap of over 6 eV were about 1.2 eV off. The work and the dipole are unchecked. About a fifth of the library was added after this comparison: most of its magnets, ordered alloys and semimetals, every crystal of over 24 atoms, and those with Pr, Nd or a noble gas.", "properties": {"valence offset": {"bar": "missed, with a mean error in a change of 0.92 eV, against a bar of 0.35 and 1.76 for predicting no change", "least_change_taken_as_resolved": "0.95 eV"}, "conduction offset": {"bar": "missed, with a mean error in a change of 0.70 eV, against a bar of 0.35 and 1.42 for predicting no change", "least_change_taken_as_resolved": "0.95 eV"}}}, "known_limit": "Where our DFT code holds a lanthanide's 4f shell in the core, it uses pslibrary's PAW files with an added f projector. That projector was set by agreement with VASP, so a repeat in VASP isn't wholly independent. Our DFT code often warns that a k-mesh, which is shifted off Γ, lacks the crystal's symmetry. For 107 bulk crystals with that warning, the HSE06 gaps were within 0.1 eV of VASP's. Its effect on the slabs is untested.", "warnings": ["The 4f electrons of Gd are held in the core, as for a trivalent atom, by pslibrary's PAW files with an added f projector that was set by agreement with VASP.", "This is the B form of Ta₂O₅, which is made under pressure, and not the form of usual films.", "Nothing tests how far the two crystals would react in time, or whether this interface could be grown. Other faces, endings or oxygen contents can give very different values."], "substrate": {"formula": "Ta2O5", "space_group": "C2/c", "lattice_lengths_A": [12.798, 4.838, 5.511], "face": "(111)", "cells_in_the_ending": 1, "outer_planes_before_relaxing": "O₂, Ta₂O₂ at 0.8 Å, O₂ at 1.3 Å, Ta₂O₂ at 1.9 Å", "on_the_relaxed_bare_face": "each element's outermost atom lies at a depth of 0.0 Å for O and 0.8 Å for Ta", "hse06_gap_eV": 4.69, "r2scan_rvv10_gap_without_spin_orbit_coupling_eV": 3.68, "spin_orbit_coupling_included": true, "bare_ionisation_energy_eV": 8.27, "bare_electron_affinity_eV": 3.59}, "film": {"formula": "GdNbO4", "space_group": "C2/c", "lattice_lengths_A": [7.089, 11.015, 5.095], "face": "(010)", "cells_in_the_ending": 1, "outer_planes_before_relaxing": "O₂, GdNb at 1.0 Å, O₂ at 2.0 Å, O₂ at 2.7 Å", "on_the_relaxed_bare_face": "each element's outermost atom lies at a depth of 0.0 Å for O, 1.0 Å for Gd and 1.1 Å for Nb", "note": "The lattice lengths are the unstrained crystal's, and the bare levels the strained film's.", "hse06_gap_eV": 5.19, "r2scan_rvv10_gap_without_spin_orbit_coupling_eV": 4.12, "spin_orbit_coupling_included": true, "bare_ionisation_energy_eV": 8.31, "bare_electron_affinity_eV": 3.13}, "fit": "2 cells of GdNbO₄(010) on 1 of Ta₂O₅(111), with [100] along [1-10], in 50.1 Å² and 180 atoms; the film is strained by −3.0% and −4.6% in the plane and +3.2% along its normal", "values": {"valence_offset_eV": -0.11, "conduction_offset_eV": 0.39, "work_of_separation_J_per_m2": 1.28, "shortest_distance_across_A": 2.05, "interface_dipole_eV": -0.07, "alignment": "between types I and II, as the two valence edges are nearly level"}, "standard_errors": {}, "definitions": {"valence_offset_eV": "The film's valence edge less the substrate's.", "conduction_offset_eV": "The film's conduction edge less the substrate's.", "work_of_separation_J_per_m2": "The energy to part the interface into two relaxed slabs, with the film still strained.", "shortest_distance_across_A": "The shortest distance between an atom of the substrate and one of the film.", "interface_dipole_eV": "How far joining raises the film's levels against the substrate's, from where a common vacuum level puts them."}, "search": ["the learned potential PET-MAD, with D3's dispersion, relaxed 32 placings, and has a work of separation of 1.09 J/m² for this one", "Ta₂O₅ ends, before relaxing and in one cell of its face, in O₂, Ta₂O₂ at 0.8 Å, O₂ at 1.3 Å, Ta₂O₂ at 1.9 Å", "GdNbO₄ ends, before relaxing and in one cell of its face, in O₂, GdNb at 1.0 Å, O₂ at 2.0 Å, O₂ at 2.7 Å", "the potential has no spin, and was given Y in place of Gd"], "other_endings": [], "bonding": "shortest distance across 2.05 Å (O–Ta, the film's atom first); contacts within 1.17 times their covalent radii and 0.7 Å of both atoms' shortest: O–Ta 6.0 per nm² at 2.05–2.16 Å, Gd–O 10.0 per nm² at 2.33–2.60 Å", "structure": {"cell_A": [[6.841, 0.0, 0.0], [-0.434, 7.32, 0.0], [0.0, 0.0, 56.0]], "symbols": "O O O Ta O Ta O O Ta O Ta O O O O O O Ta O Ta O O Ta O Ta O O O O O O Ta O Ta O O Ta O Ta O O O O O O Ta O Ta O O Ta O Ta O O O O O O Ta O Ta O O Ta O Ta O O O O O O Ta O Ta O O Ta O Ta O O O O O Gd Nb O O O O Nb Gd O O O O Gd Nb O O O O Nb Gd O O O O Gd Nb O O O O Nb Gd O O O O Gd Nb O O O O Nb Gd O O O O Gd Nb O O O O Nb Gd O O O O Gd Nb O O O O Nb Gd O O O O Gd Nb O O O O Nb Gd O O O O Gd Nb O O O O Nb Gd O O", "substrate_atoms": 84, "positions_from_the_learned_potential_A": [[-0.03, 6.26, 7.07], [2.84, 6.93, 7.21], [1.91, 4.12, 7.69], [0.03, 4.46, 7.88], [4.9, 4.38, 7.85], [0.15, 0.58, 8.02], [-0.09, 2.36, 7.5], [3.64, 2.03, 8.52], [3.43, 3.82, 8.86], [5.51, 0.1, 8.97], [3.55, 0.09, 8.85], [1.54, 0.64, 9.25], [0.15, 4.94, 9.6], [2.74, 5.66, 9.77], [1.96, 3.2, 10.42], [4.52, 3.85, 10.56], [3.56, 0.96, 11.03], [1.61, 1.49, 11.29], [6.51, 1.55, 11.26], [1.42, 5.09, 11.27], [1.0, 6.84, 11.62], [4.97, 6.3, 11.84], [5.09, 0.75, 12.26], [-0.04, 4.29, 12.23], [4.9, 4.38, 12.27], [2.85, 4.94, 12.58], [1.89, 2.04, 12.99], [4.46, 2.63, 13.12], [3.68, 0.18, 13.75], [6.25, 0.76, 13.88], [4.85, 5.19, 14.3], [2.82, 5.73, 14.56], [0.91, 5.82, 14.58], [3.06, 2.04, 14.59], [2.72, 3.8, 15.02], [-0.15, 3.23, 15.16], [6.36, 4.99, 15.58], [1.66, 1.21, 15.6], [6.59, 1.3, 15.61], [4.56, 1.84, 15.88], [3.17, 6.27, 16.29], [5.74, 6.85, 16.42], [4.96, 4.4, 17.05], [0.68, 4.99, 17.18], [6.56, 2.09, 17.6], [4.53, 2.63, 17.86], [2.62, 2.73, 17.88], [4.33, 6.26, 17.89], [4.43, 0.71, 18.32], [1.56, 0.13, 18.46], [1.23, 1.89, 18.88], [2.94, 5.43, 18.9], [1.03, 5.53, 18.91], [5.84, 6.07, 19.18], [4.88, 3.17, 19.59], [0.61, 3.76, 19.72], [6.67, 1.3, 20.35], [2.4, 1.89, 20.48], [1.0, 6.32, 20.9], [5.85, 6.88, 21.21], [3.93, 6.96, 21.14], [6.04, 3.18, 21.21], [5.74, 4.94, 21.65], [2.82, 4.34, 21.7], [2.54, 6.11, 22.12], [4.62, 2.38, 22.2], [2.71, 2.46, 22.19], [0.69, 2.94, 22.52], [6.7, 0.16, 22.9], [2.38, 0.66, 23.03], [1.18, 5.51, 23.65], [3.83, 6.05, 23.6], [2.66, 3.19, 24.22], [0.7, 3.86, 24.55], [5.62, 3.76, 24.56], [1.08, 0.16, 24.55], [0.62, 1.86, 25.2], [4.58, 1.29, 25.13], [4.12, 3.13, 25.52], [6.08, 6.47, 25.3], [4.18, 6.7, 25.28], [2.17, 7.02, 25.65], [0.88, 4.33, 26.3], [3.68, 4.93, 26.14], [-0.14, 4.59, 48.93], [6.41, 1.0, 48.93], [1.53, 0.97, 47.93], [4.95, 0.97, 47.83], [1.18, 6.33, 46.96], [4.66, 6.58, 46.97], [6.77, 1.08, 46.17], [3.14, 0.85, 46.18], [6.56, 2.8, 45.38], [6.34, 6.46, 45.08], [1.11, 3.12, 44.22], [1.53, 6.13, 44.22], [0.14, 0.65, 43.28], [2.93, 1.28, 43.28], [1.32, 4.63, 42.4], [1.54, 0.96, 42.11], [1.35, 2.67, 41.28], [1.3, 6.58, 41.28], [6.53, 4.75, 40.55], [6.59, 0.84, 40.56], [6.34, 6.46, 39.73], [6.56, 2.79, 39.43], [0.89, 6.77, 38.56], [4.95, 6.14, 38.55], [-0.07, 4.31, 37.6], [6.35, 1.28, 37.59], [1.54, 0.97, 36.72], [4.96, 0.96, 36.42], [1.13, 6.33, 35.59], [4.72, 6.58, 35.6], [6.75, 1.09, 34.87], [3.17, 0.84, 34.87], [6.56, 2.8, 34.04], [6.34, 6.45, 33.75], [1.11, 3.11, 32.87], [1.53, 6.14, 32.87], [0.21, 0.66, 31.99], [2.89, 1.35, 31.9], [1.31, 4.57, 30.99], [1.53, 0.95, 30.71], [1.57, 2.66, 29.7], [1.28, 6.55, 29.98], [-0.25, 4.86, 28.85], [6.53, 1.01, 29.44], [5.99, 6.62, 28.49], [0.4, 2.51, 27.67], [0.93, 0.13, 27.51], [4.48, 6.92, 27.39], [3.49, 0.93, 48.93], [2.77, 4.66, 48.93], [4.73, 4.63, 47.93], [1.31, 4.63, 47.83], [4.81, 2.67, 46.96], [1.46, 2.92, 46.97], [3.14, 4.74, 46.17], [6.34, 4.51, 46.18], [2.92, 6.46, 45.38], [3.14, 2.8, 45.08], [4.31, 6.78, 44.22], [5.17, 2.47, 44.22], [3.35, 4.31, 43.28], [6.13, 4.94, 43.28], [4.96, 0.97, 42.4], [4.74, 4.62, 42.11], [4.55, 6.33, 41.28], [4.93, 2.92, 41.28], [3.33, 1.09, 40.55], [2.95, 4.5, 40.56], [3.14, 2.8, 39.73], [2.92, 6.45, 39.43], [4.53, 3.11, 38.56], [1.75, 2.48, 38.55], [3.57, 0.65, 37.6], [2.71, 4.94, 37.59], [4.74, 4.63, 36.72], [1.32, 4.62, 36.42], [4.77, 2.67, 35.59], [1.51, 2.92, 35.6], [3.11, 4.75, 34.87], [6.37, 4.5, 34.87], [2.92, 6.46, 34.04], [3.14, 2.79, 33.75], [4.32, 6.77, 32.87], [5.17, 2.48, 32.87], [3.3, 4.33, 31.97], [6.17, 4.93, 31.93], [4.98, 0.98, 31.14], [4.7, 4.66, 30.85], [4.67, 6.36, 30.08], [5.0, 2.98, 30.07], [3.41, 0.97, 29.26], [3.12, 4.53, 29.18], [3.57, 2.71, 28.59], [2.36, 6.23, 27.84], [5.07, 2.82, 27.32], [2.62, 2.53, 27.0]], "relaxed_positions_A": [[-0.03, 6.26, 7.07], [2.84, 6.93, 7.21], [1.91, 4.12, 7.69], [0.03, 4.46, 7.88], [4.9, 4.38, 7.85], [0.15, 0.58, 8.02], [-0.09, 2.36, 7.5], [3.64, 2.03, 8.52], [3.43, 3.82, 8.86], [5.51, 0.1, 8.97], [3.55, 0.09, 8.85], [1.54, 0.64, 9.25], [0.15, 4.94, 9.6], [2.74, 5.66, 9.77], [1.96, 3.2, 10.42], [4.52, 3.85, 10.56], [3.56, 0.96, 11.03], [1.61, 1.49, 11.29], [6.51, 1.55, 11.26], [1.42, 5.09, 11.27], [1.0, 6.84, 11.62], [4.97, 6.3, 11.84], [5.09, 0.75, 12.26], [-0.04, 4.29, 12.23], [4.9, 4.38, 12.27], [2.85, 4.94, 12.58], [1.89, 2.04, 12.99], [4.46, 2.63, 13.12], [3.68, 0.18, 13.75], [6.25, 0.76, 13.88], [4.85, 5.19, 14.3], [2.82, 5.73, 14.56], [0.91, 5.82, 14.58], [3.06, 2.04, 14.59], [2.72, 3.8, 15.02], [-0.15, 3.23, 15.16], [6.36, 4.99, 15.58], [1.66, 1.21, 15.6], [6.59, 1.3, 15.61], [4.56, 1.84, 15.88], [3.17, 6.27, 16.29], [5.74, 6.85, 16.42], [4.96, 4.4, 17.05], [0.68, 4.99, 17.18], [6.56, 2.09, 17.6], [4.53, 2.63, 17.86], [2.62, 2.73, 17.88], [4.33, 6.26, 17.89], [4.43, 0.71, 18.32], [1.56, 0.13, 18.46], [1.23, 1.89, 18.88], [2.94, 5.43, 18.9], [1.03, 5.53, 18.91], [5.84, 6.07, 19.18], [4.88, 3.17, 19.59], [0.61, 3.76, 19.72], [6.67, 1.3, 20.35], [2.4, 1.89, 20.48], [1.0, 6.32, 20.9], [5.84, 6.87, 21.19], [3.92, 6.96, 21.14], [6.04, 3.17, 21.2], [5.73, 4.93, 21.64], [2.81, 4.34, 21.71], [2.54, 6.11, 22.13], [4.63, 2.35, 22.21], [2.72, 2.44, 22.2], [0.69, 2.93, 22.52], [6.67, 0.13, 22.89], [2.36, 0.65, 23.03], [1.15, 5.49, 23.63], [3.8, 6.06, 23.62], [2.67, 3.17, 24.22], [0.7, 3.83, 24.51], [5.62, 3.74, 24.59], [1.04, 0.14, 24.53], [0.62, 1.85, 25.18], [4.55, 1.26, 25.17], [4.12, 3.09, 25.55], [6.04, 6.46, 25.32], [4.13, 6.67, 25.33], [2.12, 6.99, 25.62], [0.94, 4.34, 26.27], [3.65, 4.91, 26.14], [-0.11, 4.62, 49.06], [6.44, 1.03, 49.06], [1.56, 0.99, 48.06], [4.98, 0.99, 47.96], [1.21, 6.36, 47.09], [4.69, 6.61, 47.1], [6.81, 1.11, 46.3], [3.17, 0.88, 46.31], [6.59, 2.82, 45.51], [6.37, 6.48, 45.21], [1.14, 3.15, 44.35], [1.56, 6.16, 44.35], [0.18, 0.68, 43.41], [2.96, 1.31, 43.41], [1.35, 4.65, 42.53], [1.57, 0.99, 42.23], [1.38, 2.7, 41.41], [1.33, 6.61, 41.41], [6.57, 4.78, 40.68], [6.62, 0.87, 40.68], [6.37, 6.48, 39.86], [6.59, 2.82, 39.56], [0.93, 6.8, 38.68], [4.98, 6.17, 38.68], [-0.04, 4.34, 37.73], [6.38, 1.31, 37.72], [1.57, 0.99, 36.84], [4.99, 0.99, 36.55], [1.16, 6.36, 35.72], [4.75, 6.61, 35.73], [6.78, 1.12, 35.0], [3.2, 0.87, 35.0], [6.59, 2.82, 34.17], [6.38, 6.48, 33.88], [1.14, 3.14, 33.0], [1.56, 6.17, 33.0], [0.27, 0.69, 32.05], [2.92, 1.39, 32.01], [1.35, 4.59, 31.05], [1.59, 0.96, 30.77], [1.59, 2.67, 29.73], [1.44, 6.58, 30.06], [-0.05, 4.99, 28.71], [6.56, 0.99, 29.47], [5.89, 6.65, 28.48], [0.43, 2.48, 27.7], [0.85, 0.16, 27.49], [4.34, 6.9, 27.44], [3.53, 0.96, 49.06], [2.8, 4.69, 49.06], [4.77, 4.65, 48.06], [1.34, 4.65, 47.96], [4.85, 2.7, 47.09], [1.49, 2.95, 47.1], [3.17, 4.77, 46.3], [6.37, 4.54, 46.31], [2.95, 6.48, 45.51], [3.17, 2.82, 45.21], [4.34, 6.81, 44.35], [5.2, 2.5, 44.35], [3.38, 4.34, 43.41], [6.17, 4.97, 43.41], [4.99, 0.99, 42.53], [4.77, 4.65, 42.23], [4.58, 6.36, 41.41], [4.97, 2.95, 41.41], [3.36, 1.12, 40.68], [2.98, 4.53, 40.68], [3.17, 2.82, 39.86], [2.96, 6.48, 39.56], [4.56, 3.14, 38.68], [1.78, 2.51, 38.68], [3.6, 0.68, 37.73], [2.74, 4.97, 37.72], [4.77, 4.65, 36.84], [1.35, 4.65, 36.55], [4.8, 2.7, 35.72], [1.54, 2.95, 35.73], [3.15, 4.78, 35.0], [6.4, 4.53, 35.0], [2.95, 6.48, 34.17], [3.17, 2.82, 33.88], [4.35, 6.8, 33.0], [5.2, 2.51, 33.0], [3.32, 4.36, 32.08], [6.21, 4.94, 32.03], [5.03, 1.01, 31.23], [4.73, 4.67, 30.97], [4.77, 6.35, 30.16], [5.16, 3.06, 30.1], [3.52, 1.07, 29.41], [3.19, 4.53, 29.27], [3.64, 2.74, 28.66], [2.09, 5.93, 27.7], [5.1, 2.87, 27.33], [2.67, 2.54, 27.05]], "largest_force_eV_per_A": 0.03}, "notes_on_the_results": {"warnings": ["In the slab of GdNbO₄, the elements' potentials have shifted from the bulk's by amounts that differ by 0.51 eV, and their mean places its edges."]}, "run_times": ["structure search with the learned potential PET-MAD and D3 (180 atoms): 383 s on 16 vCPUs (Intel Xeon).", "r²SCAN+rVV10 potentials and edges of a bulk crystal in our DFT code (14 atoms): 9 s on 16 vCPUs (Intel Xeon).", "HSE06 band edges of a bulk crystal in our DFT code (14 atoms): 10 s on 16 vCPUs (AMD EPYC).", "r²SCAN+rVV10 potentials and edges of a bulk crystal in our DFT code (12 atoms): 18 s on 16 vCPUs (AMD EPYC).", "HSE06 band edges of a bulk crystal in our DFT code (12 atoms): 48 s on 16 vCPUs (AMD EPYC).", "r²SCAN+rVV10 relaxation of a slab in our DFT code, 2 runs (96 to 180 atoms): 469 to 4,365 s each on 16 vCPUs (Intel Xeon).", "r²SCAN+rVV10 single point of a slab in our DFT code, 2 runs (96 to 180 atoms): 239 to 3,329 s each on 16 vCPUs (Intel Xeon).", "r²SCAN+rVV10 relaxation of a slab in our DFT code (84 atoms): 68 s on 16 vCPUs (Intel Xeon).", "r²SCAN+rVV10 single point of a slab in our DFT code (84 atoms): 106 s on 16 vCPUs (Intel Xeon)."]}